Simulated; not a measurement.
{"series": "The cleavage of fcc crystals on (1 1 1), with Se on their sites, 1 in 4 cells", "what_changes": "the crystal", "about": "These values are gathered from the members' own records, and the series may have further members that aren't given here. A pair of members is compared in the methods that have both. The methods disagree on it if two put it in opposite orders, each by more than any stated margin, and it's otherwise too close to tell if one is within that margin. Signs are counted likewise. A percentage is null where the mean size is within the margin. Agreement between methods doesn't show that they're right.", "quantities": [{"quantity": "the change in the relaxed work of separation, in eV for each guest", "methods_and_checks": ["The work of separation is the energy to part the crystal at a cut, per unit area, and so is the sum of the two new faces' energies. The rigid one moves the two sides apart with no atom relaxed, and the traction is its slope with the opening. The relaxed work's change for each guest is the guest's energy on the new face less that in the crystal, which is the segregation energy in Rice and Wang's theory of embrittlement. A negative one weakens the crystal. The number of guests is fixed, as in a fast fracture, and every cell is neutral. r²SCAN relaxed a member in VASP 6.6.1 (a patched build), and any other functional is a single point on its structures, strained to its own lattice but for HSE06 and r²SCAN+rVV10. On the cases calculated so far, the main method missed its check against published measurements, most of them taken from abstracts or at second hand: against solutes' measured enthalpies of segregation to elements' surfaces, the sign was right in 63 of 69. The size was off by 85% (0.33 eV) at the median of 30, and typically 1.7 times the measured one, and the order was right in 87% of the pairs whose measurements differ by over 30%."], "members": [{"member": "Al", "r2SCAN": -2.07, "PBEsol": -1.47, "RPBE": -1.7, "r2SCAN+rVV10": -2.02}, {"member": "Cu", "r2SCAN": -1.94, "PBEsol": -1.68, "RPBE": -1.52, "r2SCAN+rVV10": -1.95}, {"member": "Rh", "note": "From either of two starts, a single point for PBEsol's value kept under half the moments of the state that it repeats, so it may be another magnetic state's. From either of two starts, a single point for RPBE's value kept under half the moments of the state that it repeats, so it may be another magnetic state's. r²SCAN gave the host's atoms at the faces moments of up to 0.46 μB, though the crystal isn't a magnet. It tends to overstate metals' magnetism.", "r2SCAN": -2.13, "PBEsol": -1.9, "RPBE": -1.87, "r2SCAN+rVV10": -2.15}, {"member": "Ir", "r2SCAN": -2.92, "PBEsol": -2.44, "RPBE": -2.58, "r2SCAN+rVV10": -2.94}], "agreement": {"margin": 0.03, "all methods": {"on_each_member's_sign": {"agree": 4, "disagree": 0}, "on_each_pair's_order": {"agree": 5, "disagree": 1}}, "PBEsol against r2SCAN": {"on_each_member's_sign": {"agree": 4, "disagree": 0}, "on_each_pair's_order": {"agree": 5, "disagree": 1}, "mean_difference": 0.392, "mean_absolute_difference_as_percent_of_the_mean_size": 17.3, "mean_absolute_difference_in_changes_between_members_as_percent_of_their_mean_size": 44.3}, "RPBE against r2SCAN": {"on_each_member's_sign": {"agree": 4, "disagree": 0}, "on_each_pair's_order": {"agree": 6, "disagree": 0}, "mean_difference": 0.347, "mean_absolute_difference_as_percent_of_the_mean_size": 15.3, "mean_absolute_difference_in_changes_between_members_as_percent_of_their_mean_size": 17.0}, "r2SCAN+rVV10 against r2SCAN": {"on_each_member's_sign": {"agree": 4, "disagree": 0}, "on_each_pair's_order": {"agree": 6, "disagree": 0}, "mean_difference": 0.0, "mean_absolute_difference_as_percent_of_the_mean_size": 1.1, "mean_absolute_difference_in_changes_between_members_as_percent_of_their_mean_size": 7.3}}}, {"quantity": "the change in the peak of the rigid traction, in per cent", "methods_and_checks": ["The work of separation is the energy to part the crystal at a cut, per unit area, and so is the sum of the two new faces' energies. The rigid one moves the two sides apart with no atom relaxed, and the traction is its slope with the opening. The relaxed work's change for each guest is the guest's energy on the new face less that in the crystal, which is the segregation energy in Rice and Wang's theory of embrittlement. A negative one weakens the crystal. The number of guests is fixed, as in a fast fracture, and every cell is neutral. r²SCAN relaxed a member in VASP 6.6.1 (a patched build), and any other functional is a single point on its structures, strained to its own lattice but for HSE06 and r²SCAN+rVV10. On the cases calculated so far, the main method missed its check against published measurements, most of them taken from abstracts or at second hand: against solutes' measured enthalpies of segregation to elements' surfaces, the sign was right in 63 of 69. The size was off by 85% (0.33 eV) at the median of 30, and typically 1.7 times the measured one, and the order was right in 87% of the pairs whose measurements differ by over 30%."], "members": [{"member": "Al", "r2SCAN": -39.9, "PBEsol": -24.1, "RPBE": -30.5, "r2SCAN+rVV10": -37.8}, {"member": "Cu", "r2SCAN": -36.3, "PBEsol": -30.2, "RPBE": -33.8, "r2SCAN+rVV10": -33.7}, {"member": "Rh", "note": "From either of two starts, a single point for PBEsol's value kept under half the moments of the state that it repeats, so it may be another magnetic state's. From either of two starts, a single point for RPBE's value kept under half the moments of the state that it repeats, so it may be another magnetic state's. r²SCAN gave the host's atoms at the faces moments of up to 0.46 μB, though the crystal isn't a magnet. It tends to overstate metals' magnetism.", "r2SCAN": -25.4, "PBEsol": -23.0, "RPBE": -25.3, "r2SCAN+rVV10": -24.1}, {"member": "Ir", "r2SCAN": -24.8, "PBEsol": -22.1, "RPBE": -24.3, "r2SCAN+rVV10": -23.7}], "agreement": {"margin": 1.0, "all methods": {"on_each_member's_sign": {"agree": 4, "disagree": 0}, "on_each_pair's_order": {"agree": 4, "disagree": 1, "too_close_to_tell": 1}}, "PBEsol against r2SCAN": {"on_each_member's_sign": {"agree": 4, "disagree": 0}, "on_each_pair's_order": {"agree": 4, "disagree": 1, "too_close_to_tell": 1}, "mean_difference": 6.75, "mean_absolute_difference_as_percent_of_the_mean_size": 21.4, "mean_absolute_difference_in_changes_between_members_as_percent_of_their_mean_size": 77.6}, "RPBE against r2SCAN": {"on_each_member's_sign": {"agree": 4, "disagree": 0}, "on_each_pair's_order": {"agree": 4, "disagree": 1, "too_close_to_tell": 1}, "mean_difference": 3.12, "mean_absolute_difference_as_percent_of_the_mean_size": 9.9, "mean_absolute_difference_in_changes_between_members_as_percent_of_their_mean_size": 53.2}, "r2SCAN+rVV10 against r2SCAN": {"on_each_member's_sign": {"agree": 4, "disagree": 0}, "on_each_pair's_order": {"agree": 5, "disagree": 0, "too_close_to_tell": 1}, "mean_difference": 1.77, "mean_absolute_difference_as_percent_of_the_mean_size": 5.6, "mean_absolute_difference_in_changes_between_members_as_percent_of_their_mean_size": 9.4}}}]}